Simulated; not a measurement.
{"series": "Ordered monolayers: R–PO(OH)₂ → RPO₃H* + ½ H₂; bare Rh(111); 3.22 molecules per nm²", "what_changes": "the tail", "about": "These values are gathered from the members' own records, and the series may have further members that aren't given here. A pair of members is compared in the methods that have both. The methods disagree on it if two put it in opposite orders, each by more than any stated margin, and it's otherwise too close to tell if one is within that margin. Signs are counted likewise. A percentage is null where the mean size is within the margin. Agreement between methods doesn't show that they're right.", "quantities": [{"quantity": "the energy of the equation, per molecule, in eV", "members": [{"member": "R = ethyl", "rev-vdW-DF2": -1.6, "r²SCAN+rVV10": -1.87, "optB88-vdW": -1.77, "BEEF-vdW": -1.1}, {"member": "R = butyl", "rev-vdW-DF2": -1.77, "r²SCAN+rVV10": -2.05, "optB88-vdW": -2.0, "BEEF-vdW": -1.26}, {"member": "R = 1H,1H,2H,2H-perfluorohexyl", "rev-vdW-DF2": -1.79, "r²SCAN+rVV10": -2.22, "optB88-vdW": -2.16, "BEEF-vdW": -1.35}, {"member": "R = pentafluorophenyl", "rev-vdW-DF2": -1.82, "r²SCAN+rVV10": -2.23, "optB88-vdW": -2.09, "BEEF-vdW": -1.25}, {"member": "R = phenyl", "note": "A ring has leant over, and binds the metal through its own carbons, so its values are unlike an upright layer's, which in BEEF-vdW is often the lower. A proton has passed between the cell's heads, which hold 0 and 2 acidic H, so the equation gives only their average form.", "rev-vdW-DF2": -2.2, "r²SCAN+rVV10": -2.55, "optB88-vdW": -2.26, "BEEF-vdW": -1.18}, {"member": "R = benzyl", "note": "A ring has leant over, and binds the metal through its own carbons, so its values are unlike an upright layer's, which in BEEF-vdW is often the lower.", "rev-vdW-DF2": -2.05, "r²SCAN+rVV10": -2.46, "optB88-vdW": -2.14, "BEEF-vdW": -0.85}, {"member": "R = octyl", "rev-vdW-DF2": -2.06, "r²SCAN+rVV10": -2.34, "optB88-vdW": -2.42, "BEEF-vdW": -1.55}, {"member": "R = 1H,1H,2H,2H-perfluorodecyl", "rev-vdW-DF2": -1.98, "r²SCAN+rVV10": -2.46, "optB88-vdW": -2.56, "BEEF-vdW": -1.69}, {"member": "R = 11-aminoundecyl", "rev-vdW-DF2": -2.4, "r²SCAN+rVV10": -2.66, "optB88-vdW": -2.88, "BEEF-vdW": -1.84}, {"member": "R = 11-hydroxyundecyl", "rev-vdW-DF2": -2.39, "r²SCAN+rVV10": -2.66, "optB88-vdW": -2.87, "BEEF-vdW": -1.85}, {"member": "R = undec-10-enyl", "rev-vdW-DF2": -2.28, "r²SCAN+rVV10": -2.55, "optB88-vdW": -2.73, "BEEF-vdW": -1.74}, {"member": "R = undecyl", "rev-vdW-DF2": -2.29, "r²SCAN+rVV10": -2.55, "optB88-vdW": -2.75, "BEEF-vdW": -1.76}, {"member": "R = 12,12,12-trifluorododecyl", "rev-vdW-DF2": -2.42, "r²SCAN+rVV10": -2.72, "optB88-vdW": -2.95, "BEEF-vdW": -1.91}, {"member": "R = biphenyl-4-yl", "rev-vdW-DF2": -2.05, "r²SCAN+rVV10": -2.34, "optB88-vdW": -2.41, "BEEF-vdW": -1.56}, {"member": "R = dodecyl", "rev-vdW-DF2": -2.38, "r²SCAN+rVV10": -2.64, "optB88-vdW": -2.87, "BEEF-vdW": -1.85}, {"member": "R = octadecyl", "rev-vdW-DF2": -2.8, "r²SCAN+rVV10": -3.08, "optB88-vdW": -3.51, "BEEF-vdW": -2.2}], "agreement": {"margin": 0.1, "r²SCAN+rVV10 against rev-vdW-DF2": {"on_each_member's_sign": {"agree": 16, "disagree": 0}, "on_each_pair's_order": {"agree": 92, "disagree": 0, "too_close_to_tell": 28}, "mean_difference": -0.319, "mean_absolute_difference_as_percent_of_the_mean_size": 14.9, "mean_absolute_difference_in_changes_between_members_as_percent_of_their_mean_size": 21.2}, "optB88-vdW against rev-vdW-DF2": {"on_each_member's_sign": {"agree": 16, "disagree": 0}, "on_each_pair's_order": {"agree": 93, "disagree": 3, "too_close_to_tell": 24}, "mean_difference": -0.381, "mean_absolute_difference_as_percent_of_the_mean_size": 17.8, "mean_absolute_difference_in_changes_between_members_as_percent_of_their_mean_size": 57.7}, "BEEF-vdW against rev-vdW-DF2": {"on_each_member's_sign": {"agree": 16, "disagree": 0}, "on_each_pair's_order": {"agree": 84, "disagree": 8, "too_close_to_tell": 28}, "mean_difference": 0.584, "mean_absolute_difference_as_percent_of_the_mean_size": 27.2, "mean_absolute_difference_in_changes_between_members_as_percent_of_their_mean_size": 54.8}}}, {"quantity": "the change of work function, in eV"}]}